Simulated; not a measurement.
{"material": "Fm-3m ErSb(100) on F-43m YPtSb(100)", "family": "metals on semiconductors and insulators", "design": {"substrate": "YPtSb", "film": "ErSb", "fit": 1}, "method": "One abrupt interface between two stoichiometric slabs in vacuum, at 0 K, with the film strained to the substrate. Indices are on the axes of each space group's standard setting. Each crystal was relaxed beforehand in r²SCAN+rVV10 in VASP. The learned potential PET-MAD ranked its faces and endings, and with D3 chose the arrangement, and but for magnetic metals and some other magnets set the film's thinning and inner displacements and each slab's far face, which DFT holds as they are. r²SCAN+rVV10 in our DFT code (PAW, 480 eV, dipole correction) relaxed up to 6 Å on each side of the interface, and the same atoms of each slab alone, for up to three pairs of endings. The values are those of the pair with the highest work of separation less the cost of its two cuts, which is the potential's less what the bare slabs gain in DFT. Band edges are those of the unstrained bulk crystals in HSE06, plus any spin–orbit shift from r²SCAN in VASP, lined up by the atoms' potentials in each slab's middle, and followed to the interface along any field there.", "check_against_measurements": {"summary": "The barriers were compared with published measurements on 249 pairs, whatever face was measured and with a pair's two barriers related by its measured gap, and were 0.45 eV off for electrons and 0.53 for holes (root mean square), with the largest misses on wide gaps. Their differences between two substrates under one metal beat predicting none, though for electrons only narrowly without the gaps of over 5 eV, but those between two metals on one substrate didn't: they were 0.44 eV off against 0.38, though 70% of those measured at 0.2 eV or more had the right sign. The works were compared with those of 62 pairs, mostly from liquid drops on ceramics or glass and then raised by 28% (the median by which the solid metals' calculated surface energies exceed their liquids' measured surface tensions), and were 0.76 J/m² too high on average, most of all on nitrides, SiC and diamond, and their differences were worse than predicting none (1.04 against 0.54 J/m²). The dipole is unchecked. Where two metals' barriers were calculated to differ by 0.65 eV or more, the measured difference was typically a third of that, so a ranking of metals is the calculation's, and may not hold in real contacts. The 25 electron barriers that were calculated at 0.6 eV or less, with 1.5 eV or more for holes, were 0.5 eV too low on average. About a fifth of the library was added after this comparison: most of its magnets, ordered alloys and semimetals, every crystal of over 24 atoms, and those with Pr, Nd or a noble gas. Eleven electron barriers with those metals, seven of them Cr's, were then 0.77 eV off, or 0.43 without Cr on BN, which was 2.2 eV too low. Three more were stopped unfinished.", "properties": {"electron barrier": {"bar": "missed, with an error in a change of substrate of 0.63 eV, against a bar of 0.40 and 1.31 for predicting no change", "least_change_taken_as_resolved": "0.65 eV"}, "hole barrier": {"bar": "missed, with an error in a change of substrate of 0.80 eV, against a bar of 0.40 and 1.71 for predicting no change", "least_change_taken_as_resolved": "0.8 eV"}}, "failed": {"a barrier's change between two metals on one substrate": "an error of 0.44 eV, against a bar of 0.40 and 0.38 for predicting no change", "work of separation": "an error in a change of 1.04 J/m², against a bar of 0.45 and 0.54 for predicting no change"}}, "known_limit": "Against measurements of liquid metals on crystals with a gap, this method's works of separation did worse than predicting no change. They are those of ideal, clean faces, and can be many times the measured ones, above all on diamond, SiC and nitrides. Where our DFT code holds a lanthanide's 4f shell in the core, it uses pslibrary's PAW files with an added f projector. That projector was set by agreement with VASP, so a repeat in VASP isn't wholly independent. Our DFT code often warns that a k-mesh, which is shifted off Γ, lacks the crystal's symmetry. For 107 bulk crystals with that warning, the HSE06 gaps were within 0.1 eV of VASP's. Its effect on the slabs is untested.", "warnings": ["YPtSb's bare levels, and so the dipole, are those of its partly filled plane, and may be far from a real surface's.", "The 4f electrons of Er are held in the core, as for a trivalent atom, by pslibrary's PAW files with an added f projector that was set by agreement with VASP.", "Nothing tests whether the two crystals would react, or whether this interface could be grown. Other faces, endings or oxygen contents can give very different values."], "caution": "Some of these results are doubtful; see the notes after them.", "substrate": {"formula": "YPtSb", "space_group": "F-43m", "lattice_lengths_A": [6.566, 6.566, 6.566], "face": "(100)", "cells_in_the_ending": 2, "outer_planes_before_relaxing": "Pt, Y₂Sb₂ at 1.6 Å", "hse06_gap_eV": 0.64, "r2scan_rvv10_gap_without_spin_orbit_coupling_eV": 0.53, "spin_orbit_coupling_included": true, "bare_ionisation_energy_eV": 3.83, "bare_electron_affinity_eV": 3.18}, "film": {"formula": "ErSb", "space_group": "Fm-3m", "lattice_lengths_A": [6.12, 6.12, 6.12], "face": "(100)", "cells_in_the_ending": 1, "outer_planes_before_relaxing": "ErSb, ErSb at 3.1 Å", "note": "The lattice lengths are the unstrained crystal's, and the bare levels the strained film's.", "bare_work_function_eV": 4.18}, "fit": "5 cells of ErSb(100) on 4 of YPtSb(100), with [031] along [01-1], in 86.2 Å² and 124 atoms; the film is strained by −4.0% and −4.0% in the plane and +0.5% along its normal", "values": {"electron_barrier_eV": 0.84, "hole_barrier_eV": -0.2, "work_of_separation_J_per_m2": 1.41, "shortest_distance_across_A": 2.74, "interface_dipole_eV": 0.16}, "standard_errors": {"electron_barrier_eV": 0.2, "hole_barrier_eV": 0.2, "interface_dipole_eV": 0.2}, "definitions": {"electron_barrier_eV": "The substrate's conduction edge less the Fermi level.", "hole_barrier_eV": "The Fermi level less the substrate's valence edge.", "work_of_separation_J_per_m2": "The energy to part the interface into two relaxed slabs, with the film still strained.", "shortest_distance_across_A": "The shortest distance between an atom of the substrate and one of the film.", "interface_dipole_eV": "How far joining raises the film's levels against the substrate's, from where a common vacuum level puts them.", "standard_errors": "Rough allowances for tied endings, a field in a slab, charge in r²SCAN's bands or a semimetal's gap on the k-mesh. They aren't statistical, and leave out the method's own error."}, "search": ["the learned potential PET-MAD, with D3's dispersion, relaxed 32 placings, and has a work of separation of 1.39 J/m² for this one", "YPtSb(100) is made neutral by a partly filled outer plane, and ends, before relaxing and in 2 cells of its face, in Pt, Y₂Sb₂ at 1.6 Å", "ErSb ends, before relaxing and in one cell of its face, in ErSb, ErSb at 3.1 Å", "the potential has no spin, and was given Y in place of Er"], "other_endings": [], "bonding": "shortest distance across 2.74 Å (Sb–Pt, the film's atom first); contacts within 1.17 times their covalent radii and 0.7 Å of both atoms' shortest: Sb–Pt 4.6 per nm² at 2.74–2.77 Å, Er–Pt 4.6 per nm² at 2.92–2.97 Å, Sb–Y 4.6 per nm² at 3.33–3.69 Å, Er–Y 2.3 per nm² at 4.02 Å", "structure": {"cell_A": [[0.0, 9.285, 0.0], [-9.285, 0.0, 0.0], [0.0, 0.0, 48.0]], "symbols": "Pt Y Sb Y Sb Pt Pt Y Sb Y Sb Pt Pt Y Sb Y Sb Pt Pt Y Sb Y Sb Pt Pt Y Sb Y Sb Pt Pt Y Sb Y Sb Pt Pt Y Sb Y Sb Pt Pt Y Sb Y Sb Pt Pt Y Sb Y Sb Pt Pt Y Sb Y Sb Pt Pt Y Sb Y Sb Pt Pt Y Sb Y Sb Pt Pt Y Sb Y Sb Pt Pt Y Sb Y Sb Pt Er Sb Er Sb Er Sb Er Sb Er Sb Er Sb Er Sb Er Sb Er Sb Er Sb Er Sb Er Sb Er Sb Er Sb Er Sb Er Sb Er Sb Er Sb Er Sb Er Sb", "substrate_atoms": 84, "positions_from_the_learned_potential_A": [[-9.28, 2.33, 7.12], [-9.28, 9.17, 8.26], [-2.39, 2.33, 8.2], [-9.28, 4.76, 8.26], [-6.89, 2.32, 8.2], [-6.96, 4.65, 9.88], [-2.32, 4.65, 9.88], [-2.32, 6.97, 11.52], [-9.28, 4.65, 11.52], [-2.32, 2.32, 11.52], [-9.28, 0.0, 11.52], [-9.28, 2.32, 13.15], [-9.28, 6.96, 13.15], [-0.0, 0.0, 14.79], [-2.32, 2.32, 14.79], [0.0, 4.64, 14.79], [-6.96, 2.32, 14.79], [-6.96, 4.64, 16.43], [-2.32, 4.64, 16.43], [-6.96, 2.32, 18.07], [0.0, 4.64, 18.07], [-2.32, 2.32, 18.07], [0.0, 0.0, 18.07], [-0.0, 2.32, 19.71], [0.0, 6.96, 19.71], [-0.0, 0.0, 21.35], [-2.32, 2.32, 21.35], [0.0, 4.64, 21.35], [-2.32, 6.96, 21.35], [-6.96, 4.64, 23.0], [-2.32, 4.64, 23.0], [-6.94, 2.32, 24.61], [-9.27, 4.64, 24.64], [-6.99, 6.97, 24.6], [-0.0, 0.01, 24.65], [-9.24, 2.33, 26.28], [-0.02, 6.99, 26.28], [-0.23, 0.03, 27.98], [-2.27, 2.4, 27.81], [-9.12, 4.67, 27.96], [-6.92, 2.23, 27.85], [-2.33, 4.64, 29.36], [-4.64, 6.97, 7.12], [-4.64, 4.53, 8.26], [-7.03, 6.97, 8.2], [-4.64, 0.12, 8.26], [-2.25, 6.97, 8.2], [-2.32, 0.0, 9.88], [-6.97, 0.0, 9.88], [-6.96, 2.32, 11.52], [-4.64, 0.0, 11.52], [-6.96, 6.97, 11.52], [-4.64, 4.64, 11.52], [-4.64, 6.96, 13.15], [-4.64, 2.32, 13.15], [-4.64, 4.64, 14.79], [-6.96, 6.96, 14.79], [-4.64, 0.0, 14.79], [-2.32, 6.96, 14.79], [-2.32, 0.0, 16.43], [-6.96, 0.0, 16.43], [-2.32, 6.96, 18.07], [-4.64, 0.0, 18.07], [-6.96, 6.96, 18.07], [-4.64, 4.64, 18.07], [-4.64, 6.96, 19.71], [-4.64, 2.32, 19.71], [-4.64, 4.64, 21.35], [-6.96, 6.96, 21.35], [-4.64, 0.0, 21.35], [-6.96, 2.32, 21.35], [-2.32, 0.0, 23.0], [-6.96, 0.0, 23.0], [-2.34, 6.96, 24.61], [-4.63, 9.28, 24.64], [-2.3, 2.33, 24.61], [-4.65, 4.64, 24.64], [-4.69, 6.96, 26.28], [-4.63, 2.3, 26.28], [-4.81, 4.62, 27.95], [-7.01, 7.04, 27.84], [-4.42, 9.26, 27.98], [-2.38, 6.88, 27.81], [-6.96, 9.28, 29.42], [-7.9, 1.83, 40.53], [-1.4, 2.76, 40.88], [-1.4, 2.76, 37.63], [-7.9, 1.83, 37.52], [-7.9, 1.82, 34.44], [-1.4, 2.76, 34.51], [-1.43, 2.74, 31.43], [-7.92, 1.81, 31.23], [-4.19, 3.69, 40.53], [-6.97, 4.62, 40.88], [-6.97, 4.62, 37.63], [-4.19, 3.69, 37.52], [-4.17, 3.72, 34.4], [-6.97, 4.62, 34.49], [-6.97, 4.63, 31.45], [-4.23, 3.71, 31.12], [-6.05, 7.4, 40.53], [-8.83, 8.33, 40.88], [-8.83, 8.33, 37.63], [-6.04, 7.4, 37.52], [-6.04, 7.42, 34.44], [-8.84, 8.32, 34.6], [-8.84, 8.31, 31.64], [-6.01, 7.44, 31.23], [-2.33, 9.26, 40.53], [-5.12, 0.9, 40.88], [-5.12, 0.9, 37.63], [-2.33, 9.26, 37.52], [-2.33, 9.26, 34.4], [-5.1, 0.93, 34.61], [-5.1, 0.94, 31.64], [-2.32, 9.27, 31.06], [-0.48, 5.55, 40.53], [-3.26, 6.48, 40.88], [-3.26, 6.48, 37.63], [-0.47, 5.55, 37.52], [-0.48, 5.53, 34.41], [-3.25, 6.49, 34.51], [-3.23, 6.52, 31.45], [-0.42, 5.54, 31.12]], "relaxed_positions_A": [[-9.28, 2.33, 7.12], [-9.28, 9.17, 8.26], [-2.39, 2.33, 8.2], [-9.28, 4.76, 8.26], [-6.89, 2.32, 8.2], [-6.96, 4.65, 9.88], [-2.32, 4.65, 9.88], [-2.32, 6.97, 11.52], [-9.28, 4.65, 11.52], [-2.32, 2.32, 11.52], [-9.28, 0.0, 11.52], [-9.28, 2.32, 13.15], [-9.28, 6.96, 13.15], [0.0, 0.0, 14.79], [-2.32, 2.32, 14.79], [0.0, 4.64, 14.79], [-6.96, 2.32, 14.79], [-6.96, 4.64, 16.43], [-2.32, 4.64, 16.43], [-6.96, 2.32, 18.07], [0.0, 4.64, 18.07], [-2.32, 2.32, 18.07], [0.0, 0.0, 18.07], [0.0, 2.32, 19.71], [0.0, 6.96, 19.71], [0.0, 0.0, 21.35], [-2.32, 2.32, 21.35], [0.0, 4.64, 21.35], [-2.32, 6.96, 21.35], [-6.96, 4.64, 23.0], [-2.32, 4.64, 23.0], [-6.95, 2.31, 24.62], [-9.27, 4.64, 24.65], [-6.98, 6.97, 24.62], [-0.01, 0.0, 24.66], [-9.25, 2.32, 26.29], [-0.02, 6.98, 26.28], [-0.24, 0.02, 28.02], [-2.28, 2.38, 27.84], [-9.11, 4.65, 27.98], [-6.91, 2.25, 27.88], [-2.33, 4.64, 29.34], [-4.64, 6.97, 7.12], [-4.64, 4.53, 8.26], [-7.03, 6.97, 8.2], [-4.64, 0.12, 8.26], [-2.25, 6.97, 8.2], [-2.32, 0.0, 9.88], [-6.97, 0.0, 9.88], [-6.96, 2.32, 11.52], [-4.64, 0.0, 11.52], [-6.96, 6.97, 11.52], [-4.64, 4.64, 11.52], [-4.64, 6.96, 13.15], [-4.64, 2.32, 13.15], [-4.64, 4.64, 14.79], [-6.96, 6.96, 14.79], [-4.64, 0.0, 14.79], [-2.32, 6.96, 14.79], [-2.32, 0.0, 16.43], [-6.96, 0.0, 16.43], [-2.32, 6.96, 18.07], [-4.64, 0.0, 18.07], [-6.96, 6.96, 18.07], [-4.64, 4.64, 18.07], [-4.64, 6.96, 19.71], [-4.64, 2.32, 19.71], [-4.64, 4.64, 21.35], [-6.96, 6.96, 21.35], [-4.64, 0.0, 21.35], [-6.96, 2.32, 21.35], [-2.32, 0.0, 23.0], [-6.96, 0.0, 23.0], [-2.34, 6.95, 24.62], [-4.63, 9.28, 24.66], [-2.3, 2.33, 24.62], [-4.66, 4.64, 24.65], [-4.68, 6.96, 26.29], [-4.63, 2.3, 26.28], [-4.82, 4.63, 27.98], [-7.02, 7.03, 27.87], [-4.41, 9.26, 28.02], [-2.37, 6.9, 27.83], [-6.97, 9.28, 29.44], [-7.9, 1.84, 40.44], [-1.4, 2.77, 40.79], [-1.4, 2.77, 37.54], [-7.9, 1.84, 37.43], [-7.91, 1.83, 34.38], [-1.41, 2.77, 34.42], [-1.44, 2.73, 31.36], [-7.95, 1.82, 31.23], [-4.19, 3.7, 40.44], [-6.97, 4.63, 40.79], [-6.97, 4.63, 37.54], [-4.18, 3.7, 37.43], [-4.17, 3.73, 34.35], [-6.97, 4.63, 34.4], [-6.97, 4.63, 31.38], [-4.23, 3.73, 31.13], [-6.04, 7.41, 40.44], [-8.83, 8.34, 40.79], [-8.83, 8.34, 37.54], [-6.04, 7.42, 37.43], [-6.03, 7.43, 34.38], [-8.84, 8.32, 34.5], [-8.82, 8.31, 31.55], [-5.99, 7.44, 31.23], [-2.33, 9.27, 40.44], [-5.11, 0.91, 40.79], [-5.11, 0.91, 37.54], [-2.33, 9.27, 37.43], [-2.33, 9.27, 34.36], [-5.1, 0.94, 34.5], [-5.11, 0.96, 31.55], [-2.33, 9.27, 31.06], [-0.47, 5.56, 40.44], [-3.26, 6.49, 40.79], [-3.25, 6.49, 37.54], [-0.47, 5.56, 37.43], [-0.48, 5.53, 34.35], [-3.25, 6.49, 34.42], [-3.21, 6.53, 31.37], [-0.42, 5.53, 31.14]], "largest_force_eV_per_A": 0.027}, "notes_on_the_results": {"warnings": ["The Fermi level has reached r²SCAN's own valence band, whose carriers hold it back, so the barriers are less sure. The edges are read just behind the relaxed atoms.", "A negative barrier's size isn't reliable, since the edges were corrected after the charge had settled, and the k-mesh misses the band's extremum. It means that there is little or no barrier, and that the other is about the gap.", "ErSb has few states at its Fermi level, which its faces, strain or doping can therefore move, and it's calculated without spin–orbit coupling."]}, "run_times": ["structure search with the learned potential PET-MAD and D3 (124 atoms): 239 s on 16 vCPUs (AMD EPYC).", "r²SCAN+rVV10 potentials and edges of a bulk crystal in our DFT code (3 atoms): 6 s on 16 vCPUs (AMD EPYC).", "HSE06 band edges of a bulk crystal in our DFT code (3 atoms): 9 s on 16 vCPUs (AMD EPYC).", "r²SCAN+rVV10 relaxation of a slab in our DFT code, 3 runs (40 to 124 atoms): 41 to 457 s each on 16 vCPUs (AMD EPYC, Intel Xeon).", "r²SCAN+rVV10 single point of a slab in our DFT code (124 atoms): 427 s on 60 vCPUs (AMD EPYC).", "r²SCAN+rVV10 single point of a slab in our DFT code, 2 runs (40 to 84 atoms): 47 to 436 s each on 16 vCPUs (AMD EPYC)."]}